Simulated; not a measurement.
{"film": "amorphous InGaZnO₄", "defect": "an added H₂ molecule", "series": "H₂ molecules in amorphous InGaZnO₄, from site to site", "method": "Plane-wave PAW DFT in our DFT code, at the one k-point (¼, ¼, ¼) and at the film's own fixed lattice. r²SCAN found the structures, with the middle of a smooth cutoff at 330 eV in the searches and then at 540 eV. HSE06, DD-PBE0 and HISS are single points at those structures, at 510 eV. DD-PBE0 has 1/ε∞ = 0.276 of exact exchange, by the film's calculated ε∞, and HISS is a double range-separated hybrid. An even number of electrons was relaxed without spin, and then tested for a lower magnetic state in r²SCAN, but in the hybrids only at saddles with a narrow gap. \"HSE06, relaxed\" is no single point, but has each structure converged again in HSE06. At each charge DFT relaxed starting structures about the site, and for a full shell that stayed there a learned potential proposed more. The lowest form at the site was taken, which needn't be the lowest in the cell. Where hops were searched, it then settled, step by step, into any lower minimum that it reaches with its electrons kept, either over less than 0.2 eV or, if that minimum is no hop away, by a way no higher than its lowest hop. Values are for the settled form unless they say otherwise. Only intact H₂ was searched, and a split pair may lie lower. Its turning is treated as a harmonic vibration, which is crude in a wide void. A hop moves an O or H by over 1.5 Å to another site, or changes what an H is bonded to. It keeps any trapped electrons at every minimum and saddle on its way, and in r²SCAN has a barrier back of at least 0.15 eV. Its barrier is r²SCAN's highest saddle over the start, with no zero-point energy or correction for images. Where it has several, those within 0.1 eV of that one were tested too, and some lower ones, as where its prefactor is large. Its rate adds the waiting time over any of them that lengthens the wait by a quarter or more in some method. An untested one may still be the slowest. A rate is along that one way, and counts no time in any minimum but the start. A hop's end may fall further. A single hop may be undone, so these aren't the activation energies of diffusion. Climbing-image nudged elastic bands (NEBs) ran towards the likeliest neighbouring minima. A saddle was sought at each hump, and any that converged was relaxed down both sides, until saddles, or NEBs with no hump, joined the two ends, or a few rounds had run. The lowest hops found are given, with each sort of end in turn. Rates are from harmonic transition-state theory with quantum modes and no thermal expansion, times Skodje and Truhlar's tunnelling factor for a parabolic barrier. A prefactor is one saddle's rate divided by exp(−barrier/kT), so it includes the zero-point energy, which the barrier leaves out. Every method's rate has r²SCAN's prefactor, in which any other mode within 15 cm⁻¹ of zero counts as 15. The modes are the whole cell's, at the lower cutoff. Structures and charges are r²SCAN's. In, Ga and Zn count as bonded to O within 2.65, 2.35 and 2.5 Å, and to H within 2.45, 2.2 and 2.25. A bond to O is broken or made if it passes that by 0.15 Å on both sides. Coordinates are in Å from the O, the vacant site, the H or the middle of two H.", "film's_making": "The film is modelled by 8 cubic, periodic and stoichiometric cells of 168 atoms, with no surface and no hydrogen of their own. A learned potential cooled each from a melt, at 10 K/ps from 1,900 to 700 K, at no pressure. r²SCAN relaxed the cells to zero pressure, though a cube keeps a shear stress of about 1 GPa, and aged them: it put a vacancy (neutral, and +2) or a proton at each O, or a hydride beside each metal atom, relaxed, undid that and relaxed again, and kept any form that was over 0.04 eV lower with no O–O or metal–metal bond. A wider search can still find lower ones. A sputtered or ALD film isn't made so, and its structure may differ.", "known_errors": "At 34 sites r²SCAN's search was repeated with twice the effort and another seed. Of their 50 lowest barriers, 37 stayed within 0.05 eV. The rest moved by a median of 24%, and three several-fold, mostly as the defect began in another form. At the full cutoff and with opposite finite differences, 12 hops' r²SCAN prefactors moved by 0.08 of a decade (root mean square; 20%), but the harmonic approximation itself wasn't tested. Converged again in cells eight times as large, in r²SCAN at the lower cutoff, 61 barriers moved by 0.10 eV (root mean square; 12% of their mean), and most where the defect rearranges the film widely. Nine more had saddles whose filled level lay over r²SCAN's conduction edge or within 0.3 eV of it, and at least four of those ionised. Even with their electrons kept at the defect, the nine fell by 25% on average (17% in HSE06 at those structures), and two by over 75%. At the same structures, 31 r²SCAN barriers differed in VASP by 0.05 eV (root mean square; 6%). Against the RPA at the same structures, 36 barriers of defects with H were on average 12% lower in r²SCAN, and 7 to 8% in HSE06 and DD-PBE0, while HISS's scattered by 12%. For 24 of bare vacancies, the root mean square difference was 5% in HSE06 and DD-PBE0, 10% in r²SCAN and 14% in HISS.", "lab_check": "We found no measured barrier or rate that is known to be this defect's, so these values are unchecked. Models of films' anneals and transistors' drift that were built on like calculations have missed their tests against measurements.", "cell": {"atoms": "In24 Ga24 Zn24 O96", "side_Å": 12.75, "film's_density_g/cm³": 5.84}, "site": "cell 6, site 111, an O that was chosen beside its cell's widest void", "charges": [{"charge": "0", "start": {"hydrogen_is": "H₂", "hydrogen": [{"nearest_O_Å": 2.219, "its_metals": "Zn at 2.24 Å (4 O)", "other_H_Å": 0.754, "Bader_charge_e": -0.03}, {"nearest_O_Å": 2.135, "other_H_Å": 0.754, "Bader_charge_e": 0.01}]}, "search": "33 relaxations at neighbouring places, 32 NEBs and 39 saddles", "ionising": "It can give electrons to the conduction band, as it becomes two hydroxyls. In r²SCAN the lowest such way found has its top 2.16 eV over the start. That is only an upper bound, and has no rate, since the band lies well over its true edge at this k-point.", "hops": [{"hop": "from H₂ to one H on metal and a hydroxyl", "saddles_on_the_way": 1, "H_moves_Å": [0.56, 1.28], "film's_change": {"furthest_move": "Zn by 0.63 Å", "move_over_0.5_Å": "1 Zn", "bonds_broken": "1 In–O"}, "saddle": {"its_unstable_mode_moves_most": "H", "hydrogen": [{"nearest_O_Å": 2.221, "its_metals": "Zn at 1.81 Å (4 O)", "other_H_Å": 0.968, "Bader_charge_e": -0.4}, {"nearest_O_Å": 1.269, "next_O_Å": 2.78, "between_those_O_Å": 3.45, "nearest_O's_metals": "Zn at 2.09 Å (5 O), In at 2.10 Å (6 O), In at 2.17 Å (6 O)", "other_H_Å": 0.968, "Bader_charge_e": 0.39}], "atoms_within_3.5_Å_of_the_moving_H_xyz": "H 0.00 0.00 0.00; H -0.95 0.15 -0.09; O 1.23 0.04 0.31; In 0.72 0.86 2.24; Zn 1.58 1.86 -0.66; Zn -1.97 1.27 -1.09; O -0.88 -2.63 -0.17; O 0.66 2.70 0.85; Ga -1.37 -1.83 -1.89; O -0.35 2.45 -1.69; O -1.60 -0.02 -2.57; In 2.88 -1.23 0.02; O 0.38 -1.77 -2.66; In 0.39 0.49 -3.17; O -1.32 1.22 2.75", "imaginary_wavenumber_cm⁻¹": 724}, "end": {"hydrogen_is": "one H on metal and a hydroxyl", "hydrogen": [{"nearest_O_Å": 2.437, "its_metals": "Zn at 1.64 Å (4 O)", "other_H_Å": 1.558, "Bader_charge_e": -0.47}, {"nearest_O_Å": 0.991, "next_O_Å": 2.68, "between_those_O_Å": 3.44, "nearest_O's_metals": "In at 2.13 Å (6 O), Zn at 2.21 Å (5 O), In at 2.21 Å (6 O)", "other_H_Å": 1.558, "Bader_charge_e": 0.58}]}, "end_over_the_start_eV": {"r²SCAN": 0.18, "HSE06": 0.08, "DD-PBE0": 0.08, "HISS": 0.12, "HSE06, relaxed": 0.08}, "barrier_eV": {"r²SCAN": 0.39, "HSE06": 0.38, "DD-PBE0": 0.39, "HISS": 0.49, "HSE06, relaxed": 0.37}, "barrier's_range_across_methods": {"eV": 0.12, "percent_of_their_mean": 29}, "zero-point_change_eV": -0.07, "rates": {"100 °C": {"prefactor_THz": 36.0, "log10_of_the_rate_per_second": {"r²SCAN": 8.3, "HSE06": 8.4, "DD-PBE0": 8.2, "HISS": 6.9, "HSE06, relaxed": 8.5}, "range_in_decades": 1.6, "H's_rate_over_D's": 3.0}, "250 °C": {"prefactor_THz": 15.0, "log10_of_the_rate_per_second": {"r²SCAN": 9.5, "HSE06": 9.5, "DD-PBE0": 9.4, "HISS": 8.4, "HSE06, relaxed": 9.6}, "range_in_decades": 1.1, "H's_rate_over_D's": 2.4}, "400 °C": {"prefactor_THz": 9.4, "log10_of_the_rate_per_second": {"r²SCAN": 10.1, "HSE06": 10.1, "DD-PBE0": 10.0, "HISS": 9.3, "HSE06, relaxed": 10.2}, "range_in_decades": 0.9, "H's_rate_over_D's": 2.1}}}, {"hop": "from H₂ to one H on metal and a hydroxyl", "saddles_on_the_way": 1, "H_moves_Å": [1.74, 0.82], "film's_change": {"furthest_move": "O by 0.56 Å", "move_over_0.5_Å": "1 O", "bonds_broken": "1 Ga–O and 1 Zn–O"}, "saddle": {"its_unstable_mode_moves_most": "H", "hydrogen": [{"nearest_O_Å": 1.299, "next_O_Å": 2.52, "between_those_O_Å": 3.08, "nearest_O's_metals": "Ga at 1.82 Å (4 O), In at 2.16 Å (6 O)", "other_H_Å": 0.951, "Bader_charge_e": 0.39}, {"nearest_O_Å": 2.229, "its_metals": "Zn at 1.70 Å (4 O)", "other_H_Å": 0.951, "Bader_charge_e": -0.38}], "atoms_within_3.5_Å_of_the_moving_H_xyz": "H 0.00 0.00 0.00; H 0.09 -0.37 -0.87; O 0.08 0.22 1.28; Zn -0.58 0.49 -2.18; Ga -1.02 -1.12 1.81; In 2.22 -0.08 1.14; O -0.93 2.16 -0.90; O -2.04 -1.47 0.31; O 2.10 1.88 -0.24; O 2.80 -0.79 -0.73; Ga 0.77 2.81 -1.21; O 1.06 1.61 -2.76; In -3.38 -0.10 -0.44; O -0.41 -2.86 1.83; In -1.45 3.03 0.92", "imaginary_wavenumber_cm⁻¹": 702}, "end": {"hydrogen_is": "one H on metal and a hydroxyl", "hydrogen": [{"nearest_O_Å": 0.985, "next_O_Å": 1.82, "between_those_O_Å": 2.78, "nearest_O's_metals": "Ga at 1.85 Å (4 O), In at 2.19 Å (6 O)", "other_H_Å": 2.666, "Bader_charge_e": 0.62}, {"nearest_O_Å": 2.44, "its_metals": "Zn at 1.70 Å (4 O), Ga at 1.86 Å (5 O)", "other_H_Å": 2.666, "Bader_charge_e": -0.46}]}, "end_over_the_start_eV": {"r²SCAN": 0.42, "HSE06": 0.31, "DD-PBE0": 0.3, "HISS": 0.28, "HSE06, relaxed": 0.29}, "barrier_eV": {"r²SCAN": 0.75, "HSE06": 0.72, "DD-PBE0": 0.72, "HISS": 0.74, "HSE06, relaxed": 0.71}, "barrier's_range_across_methods": {"eV": 0.04, "percent_of_their_mean": 5}, "zero-point_change_eV": -0.03, "rates": {"100 °C": {"prefactor_THz": 110.0, "log10_of_the_rate_per_second": {"r²SCAN": 3.9, "HSE06": 4.3, "DD-PBE0": 4.3, "HISS": 4.0, "HSE06, relaxed": 4.4}, "range_in_decades": 0.5, "H's_rate_over_D's": 2.4}, "250 °C": {"prefactor_THz": 64.0, "log10_of_the_rate_per_second": {"r²SCAN": 6.6, "HSE06": 6.9, "DD-PBE0": 6.8, "HISS": 6.6, "HSE06, relaxed": 7.0}, "range_in_decades": 0.4, "H's_rate_over_D's": 2.1}, "400 °C": {"prefactor_THz": 45.0, "log10_of_the_rate_per_second": {"r²SCAN": 8.0, "HSE06": 8.3, "DD-PBE0": 8.2, "HISS": 8.1, "HSE06, relaxed": 8.3}, "range_in_decades": 0.3, "H's_rate_over_D's": 1.9}}}, {"hop": "H₂ moves to another place", "saddles_on_the_way": 1, "H_moves_Å": [4.62, 3.47], "film's_change": {"furthest_move": "In by 0.58 Å", "move_over_0.5_Å": "1 In and 1 Ga", "bonds_broken": "1 In–O and 1 Ga–O", "bonds_made": "1 Zn–O"}, "saddle": {"its_unstable_mode_moves_most": "H", "hydrogen": [{"nearest_O_Å": 2.033, "its_metals": "In at 2.36 Å (4 O)", "other_H_Å": 0.747, "Bader_charge_e": 0.08}, {"nearest_O_Å": 1.984, "its_metals": "In at 2.20 Å (4 O), In at 2.36 Å (6 O)", "other_H_Å": 0.747, "Bader_charge_e": -0.09}], "atoms_within_3.5_Å_of_the_moving_H_xyz": "H 0.00 0.00 0.00; H -0.49 0.29 -0.48; O -0.39 -1.96 0.37; O -1.23 0.84 1.74; O 2.27 -0.23 0.23; In 1.02 0.54 -2.06; Zn -1.64 -1.05 1.60; O -0.55 1.84 -1.73; Ga -1.15 -1.98 -1.35; In -1.06 2.45 0.27; Ga 1.70 -1.81 1.06; O 0.37 -1.48 -2.28; O 0.88 2.60 1.09; O -2.59 -1.00 -1.92; O 2.72 1.60 -1.49", "imaginary_wavenumber_cm⁻¹": 212}, "end": {"hydrogen_is": "H₂", "hydrogen": [{"nearest_O_Å": 1.859, "its_metals": "In at 2.26 Å (4 O)", "other_H_Å": 0.755, "Bader_charge_e": 0.06}, {"nearest_O_Å": 2.253, "its_metals": "In at 2.25 Å (4 O)", "other_H_Å": 0.755, "Bader_charge_e": -0.07}]}, "end_over_the_start_eV": {"r²SCAN": 1.0, "HSE06": 0.98, "DD-PBE0": 0.98, "HISS": 1.04, "HSE06, relaxed": 0.97}, "barrier_eV": {"r²SCAN": 1.17, "HSE06": 1.18, "DD-PBE0": 1.19, "HISS": 1.29, "HSE06, relaxed": 1.18}, "barrier's_range_across_methods": {"eV": 0.11, "percent_of_their_mean": 9}, "zero-point_change_eV": 0.0, "rates": {"100 °C": {"prefactor_THz": 7.9, "log10_of_the_rate_per_second": {"r²SCAN": -3.0, "HSE06": -3.0, "DD-PBE0": -3.2, "HISS": -4.5, "HSE06, relaxed": -3.0}, "range_in_decades": 1.5, "H's_rate_over_D's": 1.1}, "250 °C": {"prefactor_THz": 8.8, "log10_of_the_rate_per_second": {"r²SCAN": 1.6, "HSE06": 1.6, "DD-PBE0": 1.5, "HISS": 0.5, "HSE06, relaxed": 1.6}, "range_in_decades": 1.1, "H's_rate_over_D's": 1.2}, "400 °C": {"prefactor_THz": 9.2, "log10_of_the_rate_per_second": {"r²SCAN": 4.2, "HSE06": 4.2, "DD-PBE0": 4.1, "HISS": 3.3, "HSE06, relaxed": 4.1}, "range_in_decades": 0.8, "H's_rate_over_D's": 1.2}}}]}], "note_on_the_runs": "A run of rough relaxations has up to four, with the time of all and the steps of the longest.", "run_times": ["rough r²SCAN relaxations of a search, in our DFT code, 9 runs (170 atoms): 96 to 526 s each on 8 vCPUs (AMD EPYC).", "rough r²SCAN bands, with their saddles and descents, in our DFT code, 32 runs (170 atoms): 295 to 2,290 s each on 8 vCPUs (AMD EPYC).", "r²SCAN saddle search and single point, in our DFT code, 4 runs (170 atoms): 236 to 690 s each on 8 vCPUs (AMD EPYC).", "single points in HSE06, DD-PBE0, HISS, with the search for lower states, in our DFT code, 6 runs (170 atoms): 41 to 80 s each on one H200.", "HSE06 saddle search and single point, in our DFT code, 3 runs (170 atoms): 30 to 32 s each on one H200.", "r²SCAN relaxation and single point, in our DFT code, 3 runs (170 atoms): 182 to 218 s each on 8 vCPUs (AMD EPYC).", "HSE06 relaxation and single point, in our DFT code, 3 runs (170 atoms): 22 to 27 s each on one H200.", "the whole cell's rough r²SCAN force constants, by finite differences, in our DFT code, 4 runs (170 atoms): 162 to 209 s each on one H200."]}